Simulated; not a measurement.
{"property": "energy of slip along a plane", "host": "InP", "host_structure": "zinc-blende", "slip": "slip by 1/6[1 1 -2] on (1 1 1), in the glide set", "condition": "2×10²⁰ free electrons per cm³", "series": ["The slip by 1/6[1 1 -2] on (1 1 1), in the glide set in zinc-blende InP, by free carriers"], "definition": "It's the generalised stacking-fault energy: the excess over the perfect crystal, for each unit of area, as the crystal above a plane slips on that below. Its highest value is the unstable fault energy, and isn't a dislocation's Peierls barrier. On the straight path the atoms and the cell relax only along the normal. No atom relaxes along the vector, and the plane keeps its smallest cell, so a lower route may exist. The carriers have a uniform background of opposite charge in place of dopants, in the neutral crystal's lattice. The smearing weakens their binding, and a deep level can draw only on the carriers of this short cell.", "method": "r²SCAN, with plane waves and PAW, in a leaning periodic cell of 12 atoms with no vacuum, and one slip plane in its 20 Å. The learned potential PET-MAD mapped 99 shifts, up to 0.8 Å to either side of the straight path, in the unstrained neutral crystal. It found no route over 4% lower, and r²SCAN's top fell by under 2% when it was shaken and freed sideways. The plane waves faded out smoothly about a cutoff of 360 eV, with Gaussian smearing of 0.1 eV, and energies are taken to zero width. It was relaxed on 9×9×1 k-points, and its energy is on 20×20×2. The DFT code's search for lower electronic states ran on each final structure, and included magnetic ones. HSE06, PBEsol and LDA repeated the highest points and the end as single points on r²SCAN's structures, at 300, 300 and 300 eV. The structures were scaled by 0.995 for PBEsol and 0.987 for LDA, which brings the pure host to that functional's own volume. HSE06 took the coarser mesh, and its energies add r²SCAN's change from that to the finer one. There is no spin–orbit coupling, and no vibration or temperature. Neighbours are listed out to 3.12 Å, or to 1.22 times the nearest one's distance if that is more.", "known_errors": "The energy of slip hasn't been checked against measurements. Cells half as long again moved six curves' tops by 0.3% on average. A search on a wider grid, with about four times the points, found no lower unbroken path for any of 20 curves drawn at random. The effect of strain or of carriers hasn't been checked against measurements.", "geometry_r2SCAN": {"vector_in_the_printed_cells_ang": [2.088, 1.206, 0.0], "its_length_ang": 2.412, "gap_between_the_atomic_planes_ang": 0.853}, "straight_path": {"highest_energy_mJ_per_m2": {"r2SCAN": 1104, "HSE06": 1110, "PBEsol": 1104, "LDA": 1165}, "agreement": "The methods agree on the sign. They span 61, or 5% of their mean size.", "its_share_of_the_vector": 0.5, "steepest_slope_r2SCAN_GPa": 14.95, "curve_r2SCAN": {"share_of_the_vector": [0.1, 0.2, 0.3, 0.4, 0.5, 0.6, 0.7, 0.8, 0.9, 1.0], "energy_mJ_per_m2": [182, 530, 841, 1037, 1104, 1042, 851, 545, 202, 22.5], "restoring_stress_GPa": [12.92, 14.54, 10.73, 5.44, 0.1, -5.25, -10.54, -14.35, -12.78, 0.0], "expansion_along_the_normal_ang": [0.04, 0.13, 0.21, 0.26, 0.28, 0.26, 0.21, 0.13, 0.05, 0.0], "shortest_distance_across_the_plane_ang": ["P–In 2.47", "P–In 2.43", "P–In 2.41", "P–In 2.41", "P–In 2.40", "P–In 2.41", "P–In 2.41", "P–In 2.43", "P–In 2.47", "P–In 2.56"]}, "at_the_highest_point_r2SCAN": {"on_the_coarser_mesh_mJ_per_m2": 1103, "nearest_inequivalent_atoms": [{"element": "P", "height_ang": -3.98, "neighbours_ang": "1 In at 2.549, 3 In at 2.560", "bader_charge_e": -0.97}, {"element": "In", "height_ang": -3.12, "neighbours_ang": "1 P at 2.521, 3 P at 2.560", "bader_charge_e": 1.0}, {"element": "P", "height_ang": -0.6, "neighbours_ang": "2 In at 2.404, 1 In at 2.521", "bader_charge_e": -0.99}, {"element": "In", "height_ang": 0.6, "neighbours_ang": "2 P at 2.404, 1 P at 2.530", "bader_charge_e": 0.93}, {"element": "P", "height_ang": 3.13, "neighbours_ang": "1 In at 2.530, 3 In at 2.559", "bader_charge_e": -0.97}, {"element": "In", "height_ang": 3.98, "neighbours_ang": "1 P at 2.550, 3 P at 2.559", "bader_charge_e": 0.97}], "cell_ang": [[4.177, 0.0, 0.0], [2.088, 3.617, 0.0], [1.044, 0.603, 20.737]], "atoms_ang": ["In 2.088 1.206 0.336", "P 2.088 1.206 2.886", "In 4.177 2.411 3.749", "P 4.177 2.411 6.297", "In 6.265 3.617 7.157", "P 6.265 3.617 9.678", "In 3.133 1.809 10.869", "P 3.133 1.809 13.399", "In 5.221 3.014 14.254", "P 5.221 3.014 16.804", "In 1.044 0.603 17.663", "P 1.044 0.603 20.213"]}}, "energy_at_the_straight_path's_end_mJ_per_m2": {"r2SCAN": 22.5, "HSE06": 19.9, "PBEsol": 21.8, "LDA": 24.9}, "perfect_crystal_r2SCAN": {"space_group": "F-43m (216)", "unstrained_cell_to_which_the_indices_refer": {"a_ang": 5.907, "b_ang": 5.907, "c_ang": 5.907, "alpha": 90.0, "beta": 90.0, "gamma": 90.0}, "bulk_modulus_at_fixed_shape_and_sites_GPa": 68, "unstrained_gap_eV": 1.03, "atoms": [{"element": "In", "neighbours_ang": "4 P at 2.558", "bader_charge_e": 0.97}, {"element": "P", "neighbours_ang": "4 In at 2.558", "bader_charge_e": -0.98}]}, "run_times": ["r²SCAN relaxation of the perfect crystal, in the DFT code (2 atoms): 7 s on 8 vCPUs (AMD EPYC).", "a search of paths of slip on the learned potential PET-MAD (8 atoms): 17 s on 16 vCPUs (AMD EPYC).", "r²SCAN single points of the perfect crystal, in the DFT code (12 atoms): 24 s on 8 vCPUs (AMD EPYC).", "r²SCAN relaxations and single points along a slip, in the DFT code, 2 runs (12 atoms): 289 to 393 s each on 16 vCPUs (AMD EPYC, Intel Xeon).", "HSE06 single points on r²SCAN's structures, in the DFT code (12 atoms): 439 s on 16 vCPUs (Intel Xeon).", "PBEsol search for the perfect crystal's volume, in the DFT code (2 atoms): 4 s on 8 vCPUs (AMD EPYC).", "PBEsol single points on r²SCAN's structures, in the DFT code (12 atoms): 127 s on 16 vCPUs (Intel Xeon).", "LDA search for the perfect crystal's volume, in the DFT code (2 atoms): 4 s on 8 vCPUs (AMD EPYC).", "LDA single points on r²SCAN's structures, in the DFT code (12 atoms): 119 s on 16 vCPUs (Intel Xeon)."]}